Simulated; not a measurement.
{"material": "Cmcm LaRh(010) on Pn-3m Cu₂O(110)", "family": "metals on semiconductors and insulators", "design": {"substrate": "Cu2O", "film": "LaRh", "fit": 1}, "method": "One abrupt interface between two stoichiometric slabs in vacuum, at 0 K, with the film strained to the substrate. Indices are on the axes of each space group's standard setting. Each crystal was relaxed beforehand in r²SCAN+rVV10 in VASP. The learned potential PET-MAD ranked its faces and endings, and with D3 chose the arrangement, and but for magnetic metals and some other magnets set the film's thinning and inner displacements and each slab's far face, which DFT holds as they are. r²SCAN+rVV10 in our DFT code (PAW, 480 eV, dipole correction) relaxed up to 6 Å on each side of the interface, and the same atoms of each slab alone, for up to three pairs of endings. The values are those of the pair with the highest work of separation less the cost of its two cuts, which is the potential's less what the bare slabs gain in DFT. Band edges are those of the unstrained bulk crystals in HSE06, plus any spin–orbit shift from r²SCAN in VASP, lined up by the atoms' potentials in each slab's middle, and followed to the interface along any field there.", "check_against_measurements": {"summary": "The barriers were compared with published measurements on 249 pairs, whatever face was measured and with a pair's two barriers related by its measured gap, and were 0.45 eV off for electrons and 0.53 for holes (root mean square), with the largest misses on wide gaps. Their differences between two substrates under one metal beat predicting none, though for electrons only narrowly without the gaps of over 5 eV, but those between two metals on one substrate didn't: they were 0.44 eV off against 0.38, though 70% of those measured at 0.2 eV or more had the right sign. The works were compared with those of 62 pairs, mostly from liquid drops on ceramics or glass and then raised by 28% (the median by which the solid metals' calculated surface energies exceed their liquids' measured surface tensions), and were 0.76 J/m² too high on average, most of all on nitrides, SiC and diamond, and their differences were worse than predicting none (1.04 against 0.54 J/m²). The dipole is unchecked. Where two metals' barriers were calculated to differ by 0.65 eV or more, the measured difference was typically a third of that, so a ranking of metals is the calculation's, and may not hold in real contacts. The 25 electron barriers that were calculated at 0.6 eV or less, with 1.5 eV or more for holes, were 0.5 eV too low on average. About a fifth of the library was added after this comparison: most of its magnets, ordered alloys and semimetals, every crystal of over 24 atoms, and those with Pr, Nd or a noble gas. Eleven electron barriers with those metals, seven of them Cr's, were then 0.77 eV off, or 0.43 without Cr on BN, which was 2.2 eV too low. Three more were stopped unfinished.", "properties": {"electron barrier": {"bar": "missed, with an error in a change of substrate of 0.63 eV, against a bar of 0.40 and 1.31 for predicting no change", "least_change_taken_as_resolved": "0.65 eV"}, "hole barrier": {"bar": "missed, with an error in a change of substrate of 0.80 eV, against a bar of 0.40 and 1.71 for predicting no change", "least_change_taken_as_resolved": "0.8 eV"}}, "failed": {"a barrier's change between two metals on one substrate": "an error of 0.44 eV, against a bar of 0.40 and 0.38 for predicting no change", "work of separation": "an error in a change of 1.04 J/m², against a bar of 0.45 and 0.54 for predicting no change"}}, "known_limit": "Against measurements of liquid metals on crystals with a gap, this method's works of separation did worse than predicting no change. They are those of ideal, clean faces, and can be many times the measured ones, above all on diamond, SiC and nitrides.", "warnings": ["Nothing tests how far the two crystals would react in time, or whether this interface could be grown. Other faces, endings or oxygen contents can give very different values."], "caution": "Some of these results are doubtful; see the notes after them.", "substrate": {"formula": "Cu2O", "space_group": "Pn-3m", "lattice_lengths_A": [4.24, 4.24, 4.24], "face": "(110)", "cells_in_the_ending": 1, "outer_planes_before_relaxing": "Cu, Cu₂O₂ at 1.5 Å, Cu₂ at 3.0 Å (the cut goes through a plane of Cu₂, and leaves it partly filled, with Cu)", "on_the_relaxed_bare_face": "each element's outermost atom lies at a depth of 0.0 Å for O and 0.6 Å for Cu", "hse06_gap_eV": 1.95, "r2scan_rvv10_gap_without_spin_orbit_coupling_eV": 0.79, "spin_orbit_coupling_included": true, "bare_ionisation_energy_eV": 6.19, "bare_electron_affinity_eV": 4.23}, "film": {"formula": "LaRh", "space_group": "Cmcm", "lattice_lengths_A": [3.966, 11.513, 4.098], "face": "(010)", "cells_in_the_ending": 1, "outer_planes_before_relaxing": "La, Rh at 0.6 Å, Rh at 2.6 Å", "on_the_relaxed_bare_face": "each element's outermost atom lies at a depth of 0.0 Å for La and 0.6 Å for Rh", "note": "The lattice lengths are the unstrained crystal's, and the bare levels the strained film's.", "bare_work_function_eV": 2.97}, "fit": "3 cells of LaRh(010) on 2 of Cu₂O(110), with [001] along [001], in 50.8 Å² and 120 atoms; the film is strained by +3.5% and +0.8% in the plane and −3.6% along its normal", "values": {"electron_barrier_eV": 0.56, "hole_barrier_eV": 1.39, "work_of_separation_J_per_m2": 2.46, "shortest_distance_across_A": 2.08, "interface_dipole_eV": -1.82}, "standard_errors": {}, "definitions": {"electron_barrier_eV": "The substrate's conduction edge less the Fermi level.", "hole_barrier_eV": "The Fermi level less the substrate's valence edge.", "work_of_separation_J_per_m2": "The energy to part the interface into two relaxed slabs, with the film still strained.", "shortest_distance_across_A": "The shortest distance between an atom of the substrate and one of the film.", "interface_dipole_eV": "How far joining raises the film's levels against the substrate's, from where a common vacuum level puts them."}, "search": ["the learned potential PET-MAD, with D3's dispersion, relaxed 32 placings, and has a work of separation of 2.72 J/m² for this one", "Cu₂O ends, before relaxing and in one cell of its face, in Cu, Cu₂O₂ at 1.5 Å, Cu₂ at 3.0 Å (the cut goes through a plane of Cu₂, and leaves it partly filled, with Cu)", "LaRh ends, before relaxing and in one cell of its face, in La, Rh at 0.6 Å, Rh at 2.6 Å"], "other_endings": [], "bonding": "shortest distance across 2.08 Å (Rh–O, the film's atom first); contacts within 1.17 times their covalent radii and 0.7 Å of both atoms' shortest: Rh–O 2.0 per nm² at 2.08 Å, La–O 9.8 per nm² at 2.26–2.56 Å, Rh–Cu 3.9 per nm² at 2.42–2.43 Å, La–Cu 2.0 per nm² at 3.12 Å", "structure": {"cell_A": [[4.24, 0.0, 0.0], [0.0, 11.992, 0.0], [0.0, 0.0, 46.08]], "symbols": "Cu Cu Cu O O Cu Cu Cu Cu O O Cu Cu Cu Cu O O Cu Cu Cu Cu O O Cu Cu Cu Cu O O Cu Cu Cu Cu O O Cu Cu Cu Cu O O Cu Cu Cu Cu O O Cu Cu Cu Cu O O Cu Cu Cu Cu O O Cu Cu Cu Cu O O Cu Cu Cu Cu O O Cu Cu Cu Cu O O Cu Cu Cu Cu O O Cu Cu Cu Cu O O Cu Cu Cu Cu O O Cu La Rh Rh La La Rh Rh La La Rh Rh La La Rh Rh La La Rh Rh La La Rh Rh La", "substrate_atoms": 96, "positions_from_the_learned_potential_A": [[1.82, 3.0, 6.79], [3.36, 4.6, 7.6], [3.36, 1.41, 7.6], [0.05, 3.0, 7.44], [2.24, 0.0, 7.47], [1.14, 0.0, 8.92], [0.92, 3.0, 9.1], [3.24, 1.52, 10.46], [3.24, 4.49, 10.45], [0.05, 0.01, 10.42], [2.15, 3.0, 10.48], [1.06, 3.0, 11.94], [1.06, 0.0, 11.94], [3.18, 4.5, 13.44], [3.18, 1.5, 13.44], [0.0, 3.0, 13.44], [2.12, 0.0, 13.44], [1.06, 0.0, 14.94], [1.06, 3.0, 14.94], [3.18, 1.5, 16.43], [3.18, 4.5, 16.43], [0.0, 0.0, 16.43], [2.12, 3.0, 16.43], [1.06, 3.0, 17.93], [1.06, 0.0, 17.93], [3.18, 4.5, 19.43], [3.18, 1.5, 19.43], [0.0, 3.0, 19.43], [2.12, 0.0, 19.43], [1.06, 0.0, 20.93], [1.06, 3.0, 20.93], [3.18, 1.5, 22.43], [3.18, 4.5, 22.43], [0.0, 0.0, 22.43], [2.12, 3.0, 22.43], [1.06, 3.0, 23.93], [1.06, 0.0, 23.93], [3.27, 4.46, 25.43], [3.22, 1.53, 25.46], [0.14, 2.98, 25.54], [2.05, 0.1, 25.47], [0.96, 11.8, 26.98], [1.34, 2.99, 26.99], [3.27, 1.36, 28.07], [3.23, 4.85, 28.04], [3.98, 11.65, 28.4], [2.64, 3.11, 28.32], [1.18, 5.44, 29.34], [1.82, 9.0, 6.79], [3.36, 10.59, 7.6], [3.36, 7.41, 7.6], [0.05, 9.0, 7.44], [2.24, 6.0, 7.47], [1.14, 6.0, 8.92], [0.92, 8.99, 9.1], [3.24, 7.51, 10.46], [3.24, 10.48, 10.45], [0.05, 6.0, 10.42], [2.15, 9.0, 10.48], [1.06, 8.99, 11.94], [1.06, 6.0, 11.94], [3.18, 10.49, 13.44], [3.18, 7.49, 13.44], [0.0, 8.99, 13.44], [2.12, 6.0, 13.44], [1.06, 6.0, 14.94], [1.06, 8.99, 14.94], [3.18, 7.49, 16.43], [3.18, 10.49, 16.43], [0.0, 6.0, 16.43], [2.12, 8.99, 16.43], [1.06, 8.99, 17.93], [1.06, 6.0, 17.93], [3.18, 10.49, 19.43], [3.18, 7.49, 19.43], [0.0, 8.99, 19.43], [2.12, 6.0, 19.43], [1.06, 6.0, 20.93], [1.06, 8.99, 20.93], [3.18, 7.49, 22.43], [3.18, 10.49, 22.43], [0.0, 6.0, 22.43], [2.12, 8.99, 22.43], [1.06, 8.99, 23.93], [1.06, 6.0, 23.93], [3.03, 10.53, 25.34], [3.09, 7.49, 25.2], [4.09, 9.03, 25.26], [2.12, 5.91, 25.41], [1.01, 6.28, 26.87], [1.14, 9.06, 26.66], [2.89, 7.85, 27.65], [2.85, 10.18, 27.85], [4.06, 6.51, 28.32], [2.21, 9.32, 30.26], [1.16, 1.1, 29.3], [1.28, 1.29, 39.29], [3.39, 3.28, 38.72], [1.27, 11.3, 36.8], [3.39, 1.3, 36.29], [1.25, 11.32, 33.96], [3.44, 1.33, 33.45], [1.34, 1.33, 31.73], [3.27, 3.24, 30.69], [1.28, 5.28, 39.29], [3.39, 7.27, 38.72], [1.27, 3.3, 36.8], [3.39, 5.3, 36.29], [1.29, 3.3, 33.91], [3.5, 5.27, 33.39], [1.41, 5.25, 31.74], [3.38, 7.4, 30.62], [1.28, 9.28, 39.29], [3.39, 11.27, 38.72], [1.27, 7.3, 36.8], [3.39, 9.3, 36.29], [1.24, 7.26, 33.91], [3.22, 9.29, 33.64], [1.02, 9.28, 31.95], [3.4, 11.21, 30.75]], "relaxed_positions_A": [[1.82, 3.0, 6.79], [3.36, 4.6, 7.6], [3.36, 1.41, 7.6], [0.05, 3.0, 7.44], [2.24, 0.0, 7.47], [1.14, 0.0, 8.92], [0.92, 3.0, 9.1], [3.24, 1.52, 10.46], [3.24, 4.49, 10.45], [0.05, 0.01, 10.42], [2.15, 3.0, 10.48], [1.06, 3.0, 11.94], [1.06, 0.0, 11.94], [3.18, 4.5, 13.44], [3.18, 1.5, 13.44], [0.0, 3.0, 13.44], [2.12, 0.0, 13.44], [1.06, 0.0, 14.94], [1.06, 3.0, 14.94], [3.18, 1.5, 16.43], [3.18, 4.5, 16.43], [0.0, 0.0, 16.43], [2.12, 3.0, 16.43], [1.06, 3.0, 17.93], [1.06, 0.0, 17.93], [3.18, 4.5, 19.43], [3.18, 1.5, 19.43], [0.0, 3.0, 19.43], [2.12, 0.0, 19.43], [1.06, 0.0, 20.93], [1.06, 3.0, 20.93], [3.18, 1.5, 22.43], [3.18, 4.5, 22.43], [0.0, 0.0, 22.43], [2.12, 3.0, 22.43], [1.06, 3.0, 23.93], [1.06, 0.0, 23.93], [3.27, 4.45, 25.44], [3.23, 1.54, 25.47], [0.15, 2.98, 25.54], [2.03, 0.13, 25.49], [0.91, 11.81, 26.97], [1.34, 3.01, 27.0], [3.27, 1.37, 28.1], [3.25, 4.86, 28.07], [3.93, 11.63, 28.38], [2.65, 3.12, 28.31], [1.17, 5.41, 29.36], [1.82, 9.0, 6.79], [3.36, 10.59, 7.6], [3.36, 7.41, 7.6], [0.05, 9.0, 7.44], [2.24, 6.0, 7.47], [1.14, 6.0, 8.92], [0.92, 8.99, 9.1], [3.24, 7.51, 10.46], [3.24, 10.48, 10.45], [0.05, 6.0, 10.42], [2.15, 9.0, 10.48], [1.06, 8.99, 11.94], [1.06, 6.0, 11.94], [3.18, 10.49, 13.44], [3.18, 7.49, 13.44], [0.0, 8.99, 13.44], [2.12, 6.0, 13.44], [1.06, 6.0, 14.94], [1.06, 8.99, 14.94], [3.18, 7.49, 16.43], [3.18, 10.49, 16.43], [0.0, 6.0, 16.43], [2.12, 8.99, 16.43], [1.06, 8.99, 17.93], [1.06, 6.0, 17.93], [3.18, 10.49, 19.43], [3.18, 7.49, 19.43], [0.0, 8.99, 19.43], [2.12, 6.0, 19.43], [1.06, 6.0, 20.93], [1.06, 8.99, 20.93], [3.18, 7.49, 22.43], [3.18, 10.49, 22.43], [0.0, 6.0, 22.43], [2.12, 8.99, 22.43], [1.06, 8.99, 23.93], [1.06, 6.0, 23.93], [3.01, 10.55, 25.29], [3.08, 7.45, 25.18], [4.05, 9.02, 25.22], [2.11, 5.89, 25.43], [0.98, 6.29, 26.88], [1.07, 9.05, 26.67], [2.87, 7.88, 27.62], [2.8, 10.19, 27.8], [4.04, 6.54, 28.32], [2.22, 9.3, 30.27], [1.16, 1.13, 29.34], [1.31, 1.26, 39.49], [3.41, 3.25, 38.92], [1.3, 11.27, 37.0], [3.42, 1.28, 36.49], [1.28, 11.29, 34.06], [3.44, 1.3, 33.49], [1.29, 1.3, 31.77], [3.22, 3.23, 30.73], [1.31, 5.26, 39.49], [3.41, 7.25, 38.92], [1.3, 3.28, 37.0], [3.42, 5.28, 36.49], [1.28, 3.28, 34.03], [3.52, 5.27, 33.44], [1.41, 5.24, 31.77], [3.39, 7.39, 30.64], [1.31, 9.25, 39.49], [3.41, 11.24, 38.92], [1.3, 7.28, 37.0], [3.42, 9.27, 36.49], [1.29, 7.25, 34.03], [3.23, 9.28, 33.64], [1.03, 9.27, 31.98], [3.39, 11.19, 30.75]], "largest_force_eV_per_A": 0.027}, "notes_on_the_results": {"warnings": ["Alone, the slab of Cu₂O has states deep in its gap, as a face that isn't fully reconstructed does. Its bare levels, the dipole and the work may therefore be far from a real surface's, and so may the line-up where the crystals hardly bond.", "The joined cell has rearranged, moving an atom of O in Cu₂O by 1.9 Å, and another search could end elsewhere.", "The crystals have begun to react or mix, and the values include that. These atoms have lost at least half of their shortest bonds to their own crystal, and are bonded to the other: 2 Cu of Cu₂O (from O to La) and 1 O of Cu₂O (from Cu to Rh).", "Alone, the slab of Cu₂O has rearranged, moving an atom of Cu by 2.1 Å. Its bare levels are that slab's, and the work is measured against it."]}, "run_times": ["structure search with the learned potential PET-MAD and D3 (120 atoms): 373 s on 16 vCPUs (AMD EPYC).", "r²SCAN+rVV10 potentials and edges of a bulk crystal in our DFT code (6 atoms): 6 s on 16 vCPUs (AMD EPYC).", "HSE06 band edges of a bulk crystal in our DFT code (6 atoms): 9 s on 16 vCPUs (AMD EPYC).", "r²SCAN+rVV10 relaxation of a slab in our DFT code, 2 runs (96 to 120 atoms): 253 to 918 s each on 16 vCPUs (AMD EPYC, Intel Xeon).", "r²SCAN+rVV10 single point of a slab in our DFT code (120 atoms): 970 s on 60 vCPUs (Intel Xeon).", "r²SCAN+rVV10 single point of a slab in our DFT code (96 atoms): 267 s on 16 vCPUs (AMD EPYC).", "r²SCAN+rVV10 relaxation of a slab in our DFT code (24 atoms): 89 s on 16 vCPUs (AMD EPYC).", "r²SCAN+rVV10 single point of a slab in our DFT code (24 atoms): 68 s on 16 vCPUs (AMD EPYC)."]}